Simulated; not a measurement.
{"series": "A film of polar (Pca2₁) Hf₀.₅Zr₀.₅O₂ (001), 8 cation planes thick, at the polar bulk's lattice, between Ir(110) electrodes, polarised upwards, with one O moved from the film's outermost layer into the electrode", "what_changes": "the defect's depth, from the bottom", "about": "These values are gathered from the members' own records, and the series may have further members that aren't given here. A pair of members is compared in the methods that have both. The methods disagree on it if two put it in opposite orders, each by more than any stated margin, and it's otherwise too close to tell if one is within that margin. Signs are counted likewise. A percentage is null where the mean size is within the margin. Agreement between methods doesn't show that they're right.", "quantities": [{"quantity": "the energy to make the defect, in eV", "methods_and_checks": ["Each is a shorted, periodic stack at 0 K, relaxed in r²SCAN+rVV10 in VASP from one domain, with interfaces that the learned potential PET-MAD proposed. The other methods are single points on that structure. The electrodes are strained onto the film, by amounts and in cells that can differ between members. An alloy is one ordered arrangement. A stack with an electrode of pure Fe, Co or Ni has collinear spin, and any other has no spin, even if it's magnetic. A defect can trade electrons with the electrodes, and a charged one is then a sheet of charge, which can cost more than a dilute one would. Against measurements of which electrode takes more oxygen from Hf₀.₅Zr₀.₅O₂, three of four pairs are in the right order, which just misses our mark. TiN rightly comes before RuO₂, Mo and Pt, but W wrongly comes after Pt, by 0.3 eV (9%). Faces of nearly the same energy can have very different barriers, and the search can miss a lower one. Between HfO₂, Hf₀.₅Zr₀.₅O₂ and ZrO₂ on one electrode, beyond the usual shift between those films, 30% of the barriers differed by over 0.25 eV (14% of their mean), and the worst by 2.5 eV, which can reverse the change on switching. So such a difference may come from the face that was found, and not from the film or electrode."], "members": [{"member": "at the bottom face", "note": "There is one in 79 Å², and the emptied site is -1.5 Å above the bottom cation plane and the atom is -5.3 Å above the bottom cation plane.", "r²SCAN+rVV10": 4.74, "PBEsol": 4.66, "LDA": 4.62, "RPBE": 4.56}, {"member": "at the top face", "note": "There is one in 79 Å², and the emptied site is 18.0 Å above the bottom cation plane and the atom is 21.2 Å above the bottom cation plane. It has doubts on a distorted electrode and large moves of the atoms near its defect.", "r²SCAN+rVV10": 4.81, "PBEsol": 5.03, "LDA": 5.13, "RPBE": 4.21}], "agreement": {"margin": 0.05, "all methods": {"on_each_member's_sign": {"agree": 2, "disagree": 0}, "on_each_pair's_order": {"agree": 0, "disagree": 1}}, "PBEsol against r²SCAN+rVV10": {"on_each_member's_sign": {"agree": 2, "disagree": 0}, "on_each_pair's_order": {"agree": 1, "disagree": 0}, "mean_difference": 0.07, "mean_absolute_difference_as_percent_of_the_mean_size": 3.1, "mean_absolute_difference_in_changes_between_members_as_percent_of_their_mean_size": 428.6}, "LDA against r²SCAN+rVV10": {"on_each_member's_sign": {"agree": 2, "disagree": 0}, "on_each_pair's_order": {"agree": 1, "disagree": 0}, "mean_difference": 0.1, "mean_absolute_difference_as_percent_of_the_mean_size": 4.6, "mean_absolute_difference_in_changes_between_members_as_percent_of_their_mean_size": 628.6}, "RPBE against r²SCAN+rVV10": {"on_each_member's_sign": {"agree": 2, "disagree": 0}, "on_each_pair's_order": {"agree": 0, "disagree": 1}, "mean_difference": -0.39, "mean_absolute_difference_as_percent_of_the_mean_size": 8.2, "mean_absolute_difference_in_changes_between_members_as_percent_of_their_mean_size": 600.0}}}]}